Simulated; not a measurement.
{"series": "Whole layers of Rh", "what_changes": "the substrate", "about": "These values are gathered from the members' own records, and the series may have further members that aren't given here. A pair of members is compared in the methods that have both. The methods disagree on it if two put it in opposite orders, each by more than any stated margin, and it's otherwise too close to tell if one is within that margin. Signs are counted likewise. A percentage is null where the mean size is within the margin. Agreement between methods doesn't show that they're right.", "quantities": [{"quantity": "layer 1's energy per atom over the bulk metal, in eV", "methods_and_checks": ["Slab DFT in our DFT code, on pseudomorphic layers in the face's smallest cell, whose stacking r²SCAN+rVV10 chose and each method relaxed (VASP's values are single points). A negative first layer wets. This method missed our own mark against measurements. In r²SCAN+rVV10 the first layer's sign gave the observed growth in 29 of 35 pairs, and wrongly said 'wets' in 1 and 'does not wet' in 5, while guessing that metals alone are wetted gets 29. Most of the latter misses are cobalt's. Real growth needn't be in equilibrium, and no nitride or carbide was among those pairs. On twelve of their own faces, metals' layers, which should be zero, were within 0.04 eV of it (about 1% of their cohesive energies). The smallest cell can hold a layer that isn't stable. "], "members": [{"member": "Ag(100)", "r²SCAN+rVV10": 1.32, "PBEsol": 1.43, "rev-vdW-DF2": 1.38, "RPBE": 1.34}, {"member": "Ag(110)", "r²SCAN+rVV10": 1.51, "PBEsol": 1.61, "rev-vdW-DF2": 1.55, "RPBE": 1.48}, {"member": "Ag(111)", "r²SCAN+rVV10": 1.05, "PBEsol": 1.1, "rev-vdW-DF2": 1.09, "RPBE": 1.1}, {"member": "Al(100)", "r²SCAN+rVV10": -0.56, "PBEsol": -0.5, "rev-vdW-DF2": -0.51, "RPBE": -0.71}, {"member": "Al(111)", "r²SCAN+rVV10": -0.48, "PBEsol": -0.42, "rev-vdW-DF2": -0.43, "RPBE": -0.6}, {"member": "Au(100)", "r²SCAN+rVV10": 1.2, "PBEsol": 1.32, "rev-vdW-DF2": 1.27, "RPBE": 1.21}, {"member": "Au(110)", "note": "Its own record lists doubts.", "r²SCAN+rVV10": 1.18, "PBEsol": 1.29, "rev-vdW-DF2": 1.24, "RPBE": 1.17}, {"member": "Au(111)", "r²SCAN+rVV10": 1.06, "PBEsol": 1.14, "rev-vdW-DF2": 1.1, "RPBE": 1.06}, {"member": "Cu(100)", "note": "Its own record lists doubts.", "r²SCAN+rVV10": 0.45, "PBEsol": 0.54, "rev-vdW-DF2": 0.54, "RPBE": 0.46}, {"member": "Cu(110)", "r²SCAN+rVV10": 0.6, "PBEsol": 0.68, "rev-vdW-DF2": 0.69, "RPBE": 0.6}, {"member": "Cu(111)", "r²SCAN+rVV10": 0.38, "PBEsol": 0.4, "rev-vdW-DF2": 0.4, "RPBE": 0.31}, {"member": "Fe(100)", "note": "Its own record lists doubts.", "r²SCAN+rVV10": -0.43, "PBEsol": -0.29, "rev-vdW-DF2": -0.29, "RPBE": -0.36}, {"member": "Fe(110)", "note": "Its own record lists doubts.", "r²SCAN+rVV10": -0.1, "PBEsol": 0.18, "rev-vdW-DF2": 0.17, "RPBE": 0.06}, {"member": "Hf(0001)", "note": "Its own record lists doubts.", "r²SCAN+rVV10": -0.9, "PBEsol": -0.75, "rev-vdW-DF2": -0.83, "RPBE": -1.0}, {"member": "Ir(100)", "r²SCAN+rVV10": -0.31, "PBEsol": -0.29, "rev-vdW-DF2": -0.28, "RPBE": -0.3}, {"member": "Ir(110)", "r²SCAN+rVV10": -0.38, "PBEsol": -0.35, "rev-vdW-DF2": -0.33, "RPBE": -0.35}, {"member": "Ir(111)", "r²SCAN+rVV10": -0.11, "PBEsol": -0.09, "rev-vdW-DF2": -0.1, "RPBE": -0.11}, {"member": "Mo(100)", "note": "Its own record lists doubts.", "r²SCAN+rVV10": -0.78, "PBEsol": -0.73, "rev-vdW-DF2": -0.74, "RPBE": -0.8}, {"member": "Mo(110)", "r²SCAN+rVV10": -0.6, "PBEsol": -0.57, "rev-vdW-DF2": -0.59, "RPBE": -0.65}, {"member": "Nb(100)", "r²SCAN+rVV10": -1.25, "PBEsol": -1.16, "rev-vdW-DF2": -1.21, "RPBE": -1.29}, {"member": "Nb(110)", "r²SCAN+rVV10": -0.52, "PBEsol": -0.45, "rev-vdW-DF2": -0.51, "RPBE": -0.62}, {"member": "Ni(100)", "note": "Its own record lists doubts.", "r²SCAN+rVV10": 0.21, "PBEsol": 0.26, "rev-vdW-DF2": 0.26, "RPBE": 0.2}, {"member": "Ni(110)", "note": "Its own record lists doubts.", "r²SCAN+rVV10": 0.14, "PBEsol": 0.24, "rev-vdW-DF2": 0.25, "RPBE": 0.16}, {"member": "Ni(111)", "note": "Its own record lists doubts.", "r²SCAN+rVV10": 0.37, "PBEsol": 0.41, "rev-vdW-DF2": 0.4, "RPBE": 0.28}, {"member": "Os(0001)", "r²SCAN+rVV10": -0.4, "PBEsol": -0.39, "rev-vdW-DF2": -0.39, "RPBE": -0.41}, {"member": "Pd(100)", "note": "Its own record lists doubts.", "r²SCAN+rVV10": 0.54, "PBEsol": 0.6, "rev-vdW-DF2": 0.59, "RPBE": 0.59}, {"member": "Pd(110)", "note": "Its own record lists doubts.", "r²SCAN+rVV10": 0.53, "PBEsol": 0.67, "rev-vdW-DF2": 0.64, "RPBE": 0.61}, {"member": "Pd(111)", "note": "Its own record lists doubts.", "r²SCAN+rVV10": 0.4, "PBEsol": 0.48, "rev-vdW-DF2": 0.48, "RPBE": 0.46}, {"member": "Pt(100)", "note": "Its own record lists doubts.", "r²SCAN+rVV10": 0.28, "PBEsol": 0.32, "rev-vdW-DF2": 0.32, "RPBE": 0.3}, {"member": "Pt(110)", "note": "Its own record lists doubts.", "r²SCAN+rVV10": 0.12, "PBEsol": 0.25, "rev-vdW-DF2": 0.24, "RPBE": 0.21}, {"member": "Pt(111)", "note": "Its own record lists doubts.", "r²SCAN+rVV10": 0.29, "PBEsol": 0.38, "rev-vdW-DF2": 0.36, "RPBE": 0.33}, {"member": "Re(0001)", "r²SCAN+rVV10": -0.64, "PBEsol": -0.62, "rev-vdW-DF2": -0.61, "RPBE": -0.64}, {"member": "Ru(0001)", "r²SCAN+rVV10": -0.3, "PBEsol": -0.3, "rev-vdW-DF2": -0.3, "RPBE": -0.3}, {"member": "Ta(100)", "r²SCAN+rVV10": -1.54, "PBEsol": -1.43, "rev-vdW-DF2": -1.46, "RPBE": -1.56}, {"member": "Ta(110)", "r²SCAN+rVV10": -0.83, "PBEsol": -0.71, "rev-vdW-DF2": -0.75, "RPBE": -0.89}, {"member": "Ti(0001)", "note": "Its own record lists doubts.", "r²SCAN+rVV10": -0.99, "PBEsol": -0.97, "rev-vdW-DF2": -1.02, "RPBE": -1.08}, {"member": "TiN(111), with a full layer of O in the places of the next N", "r²SCAN+rVV10": 2.18, "PBEsol": 2.32, "rev-vdW-DF2": 2.09, "RPBE": 1.98}, {"member": "V(100)", "note": "Its own record lists doubts.", "r²SCAN+rVV10": -1.24, "PBEsol": -1.15, "rev-vdW-DF2": -1.18, "RPBE": -1.24}, {"member": "V(110)", "note": "Its own record lists doubts.", "r²SCAN+rVV10": -0.78, "PBEsol": -0.67, "rev-vdW-DF2": -0.68, "RPBE": -0.78}, {"member": "W(100)", "note": "Its own record lists doubts.", "r²SCAN+rVV10": -1.33, "PBEsol": -1.22, "rev-vdW-DF2": -1.2, "RPBE": -1.3}, {"member": "W(110)", "r²SCAN+rVV10": -0.83, "PBEsol": -0.77, "rev-vdW-DF2": -0.78, "RPBE": -0.86}, {"member": "Zn(0001)", "r²SCAN+rVV10": 0.48, "PBEsol": 0.48, "rev-vdW-DF2": 0.49, "RPBE": 0.37}, {"member": "Zr(0001)", "note": "Its own record lists doubts.", "r²SCAN+rVV10": -0.68, "PBEsol": -0.58, "rev-vdW-DF2": -0.67, "RPBE": -0.84}, {"member": "bare MgO(100)", "r²SCAN+rVV10": 2.36, "PBEsol": 2.6, "rev-vdW-DF2": 2.44}, {"member": "bare TaC(100)", "r²SCAN+rVV10": 0.5, "PBEsol": 0.49, "rev-vdW-DF2": 0.43, "RPBE": 0.38}, {"member": "bare TiC(100)", "r²SCAN+rVV10": 0.53, "PBEsol": 0.51, "rev-vdW-DF2": 0.43, "RPBE": 0.34}, {"member": "bare TiN(100)", "r²SCAN+rVV10": 1.06, "PBEsol": 1.14, "rev-vdW-DF2": 1.02, "RPBE": 0.98}, {"member": "bare TiN(111), ending in Ti", "note": "Its own record lists doubts.", "r²SCAN+rVV10": -0.92, "PBEsol": -0.8, "rev-vdW-DF2": -0.92, "RPBE": -1.01}, {"member": "bare WC(0001), ending in W", "r²SCAN+rVV10": -0.97, "PBEsol": -0.93, "rev-vdW-DF2": -0.96, "RPBE": -1.0}, {"member": "bare ZrN(100)", "r²SCAN+rVV10": 0.82, "PBEsol": 1.0, "rev-vdW-DF2": 0.84, "RPBE": 0.75}, {"member": "bare cubic TaN(100)", "note": "Its own record lists doubts.", "r²SCAN+rVV10": 0.22, "PBEsol": 0.56, "rev-vdW-DF2": 0.33, "RPBE": 0.15}, {"member": "bare θ-TaN(0001), ending in Ta", "note": "Its own record lists doubts.", "r²SCAN+rVV10": -1.19, "PBEsol": -1.11, "rev-vdW-DF2": -1.16, "RPBE": -1.23}, {"member": "monolayer MoS₂", "r²SCAN+rVV10": 1.8, "PBEsol": 1.72, "rev-vdW-DF2": 1.79}, {"member": "monolayer WS₂", "r²SCAN+rVV10": 2.04, "PBEsol": 1.94, "rev-vdW-DF2": 2.02}, {"member": "monolayer h-BN", "r²SCAN+rVV10": 1.81, "PBEsol": 1.88, "rev-vdW-DF2": 1.78}], "agreement": {"margin": 0.04, "PBEsol against r²SCAN+rVV10": {"on_each_member's_sign": {"agree": 54, "disagree": 1}, "on_each_pair's_order": {"agree": 1418, "disagree": 10, "too_close_to_tell": 57}, "mean_difference": 0.0785, "mean_absolute_difference_as_percent_of_the_mean_size": 10.7, "mean_absolute_difference_in_changes_between_members_as_percent_of_their_mean_size": 7.0}, "rev-vdW-DF2 against r²SCAN+rVV10": {"on_each_member's_sign": {"agree": 54, "disagree": 1}, "on_each_pair's_order": {"agree": 1423, "disagree": 5, "too_close_to_tell": 57}, "mean_difference": 0.0429, "mean_absolute_difference_as_percent_of_the_mean_size": 7.1, "mean_absolute_difference_in_changes_between_members_as_percent_of_their_mean_size": 5.7}, "RPBE against r²SCAN+rVV10": {"on_each_member's_sign": {"agree": 50, "disagree": 1}, "on_each_pair's_order": {"agree": 1210, "disagree": 9, "too_close_to_tell": 56}, "mean_difference": -0.0276, "mean_absolute_difference_as_percent_of_the_mean_size": 8.0, "mean_absolute_difference_in_changes_between_members_as_percent_of_their_mean_size": 8.4}}}, {"quantity": "layer 2's energy per atom over the bulk metal, in eV", "methods_and_checks": ["Slab DFT in our DFT code, on pseudomorphic layers in the face's smallest cell, whose stacking r²SCAN+rVV10 chose and each method relaxed (VASP's values are single points). A negative first layer wets. This method missed our own mark against measurements. In r²SCAN+rVV10 the first layer's sign gave the observed growth in 29 of 35 pairs, and wrongly said 'wets' in 1 and 'does not wet' in 5, while guessing that metals alone are wetted gets 29. Most of the latter misses are cobalt's. Real growth needn't be in equilibrium, and no nitride or carbide was among those pairs. On twelve of their own faces, metals' layers, which should be zero, were within 0.04 eV of it (about 1% of their cohesive energies). The smallest cell can hold a layer that isn't stable. "], "members": [{"member": "Ag(100)", "r²SCAN+rVV10": -0.12, "PBEsol": -0.15, "rev-vdW-DF2": -0.12, "RPBE": -0.09}, {"member": "Ag(110)", "r²SCAN+rVV10": 0.07, "PBEsol": 0.04, "rev-vdW-DF2": 0.09, "RPBE": 0.19}, {"member": "Ag(111)", "r²SCAN+rVV10": 0.02, "PBEsol": 0.13, "rev-vdW-DF2": 0.14, "RPBE": 0.11}, {"member": "Al(100)", "r²SCAN+rVV10": 0.51, "PBEsol": 0.61, "rev-vdW-DF2": 0.6, "RPBE": 0.52}, {"member": "Al(111)", "r²SCAN+rVV10": 0.53, "PBEsol": 0.64, "rev-vdW-DF2": 0.61, "RPBE": 0.54}, {"member": "Au(100)", "r²SCAN+rVV10": -0.13, "PBEsol": -0.13, "rev-vdW-DF2": -0.11, "RPBE": -0.09}, {"member": "Au(110)", "note": "Its own record lists doubts.", "r²SCAN+rVV10": 0.31, "PBEsol": 0.36, "rev-vdW-DF2": 0.38, "RPBE": 0.41}, {"member": "Au(111)", "r²SCAN+rVV10": -0.03, "PBEsol": 0.1, "rev-vdW-DF2": 0.1, "RPBE": 0.07}, {"member": "Cu(100)", "note": "Its own record lists doubts.", "r²SCAN+rVV10": 0.31, "PBEsol": 0.21, "rev-vdW-DF2": 0.18, "RPBE": 0.14}, {"member": "Cu(110)", "r²SCAN+rVV10": 0.14, "PBEsol": 0.09, "rev-vdW-DF2": 0.08, "RPBE": 0.01}, {"member": "Cu(111)", "r²SCAN+rVV10": 0.34, "PBEsol": 0.29, "rev-vdW-DF2": 0.25, "RPBE": 0.19}, {"member": "Fe(100)", "note": "Its own record lists doubts.", "r²SCAN+rVV10": 0.51, "PBEsol": 0.35, "rev-vdW-DF2": 0.35, "RPBE": 0.39}, {"member": "Fe(110)", "note": "Its own record lists doubts.", "r²SCAN+rVV10": 0.59, "PBEsol": 0.69, "rev-vdW-DF2": 0.65, "RPBE": 0.57}, {"member": "Hf(0001)", "note": "Its own record lists doubts.", "r²SCAN+rVV10": 1.39, "PBEsol": 1.5, "rev-vdW-DF2": 1.4, "RPBE": 1.33}, {"member": "Ir(100)", "r²SCAN+rVV10": 0.06, "PBEsol": 0.07, "rev-vdW-DF2": 0.06, "RPBE": 0.06}, {"member": "Ir(110)", "r²SCAN+rVV10": -0.02, "PBEsol": 0.0, "rev-vdW-DF2": -0.01, "RPBE": -0.01}, {"member": "Ir(111)", "r²SCAN+rVV10": -0.01, "PBEsol": 0.01, "rev-vdW-DF2": 0.0, "RPBE": 0.0}, {"member": "Mo(100)", "note": "Its own record lists doubts.", "r²SCAN+rVV10": 0.4, "PBEsol": 0.42, "rev-vdW-DF2": 0.39, "RPBE": 0.35}, {"member": "Mo(110)", "r²SCAN+rVV10": 0.44, "PBEsol": 0.51, "rev-vdW-DF2": 0.48, "RPBE": 0.44}, {"member": "Nb(100)", "r²SCAN+rVV10": 0.7, "PBEsol": 0.69, "rev-vdW-DF2": 0.65, "RPBE": 0.6}, {"member": "Nb(110)", "r²SCAN+rVV10": 0.66, "PBEsol": 0.71, "rev-vdW-DF2": 0.67, "RPBE": 0.64}, {"member": "Ni(100)", "note": "Its own record lists doubts.", "r²SCAN+rVV10": 0.5, "PBEsol": 0.45, "rev-vdW-DF2": 0.42, "RPBE": 0.36}, {"member": "Ni(110)", "note": "Its own record lists doubts.", "r²SCAN+rVV10": 0.48, "PBEsol": 0.36, "rev-vdW-DF2": 0.34, "RPBE": 0.3}, {"member": "Ni(111)", "note": "Its own record lists doubts.", "r²SCAN+rVV10": 0.68, "PBEsol": 0.57, "rev-vdW-DF2": 0.53, "RPBE": 0.45}, {"member": "Os(0001)", "r²SCAN+rVV10": 0.04, "PBEsol": 0.06, "rev-vdW-DF2": 0.05, "RPBE": 0.03}, {"member": "Pd(100)", "note": "Its own record lists doubts.", "r²SCAN+rVV10": 0.0, "PBEsol": -0.09, "rev-vdW-DF2": -0.08, "RPBE": -0.05}, {"member": "Pd(110)", "note": "Its own record lists doubts.", "r²SCAN+rVV10": 0.08, "PBEsol": 0.0, "rev-vdW-DF2": 0.02, "RPBE": 0.08}, {"member": "Pd(111)", "note": "Its own record lists doubts.", "r²SCAN+rVV10": 0.03, "PBEsol": -0.01, "rev-vdW-DF2": 0.01, "RPBE": 0.04}, {"member": "Pt(100)", "note": "Its own record lists doubts.", "r²SCAN+rVV10": -0.03, "PBEsol": -0.03, "rev-vdW-DF2": -0.04, "RPBE": -0.04}, {"member": "Pt(110)", "note": "Its own record lists doubts.", "r²SCAN+rVV10": 0.17, "PBEsol": 0.19, "rev-vdW-DF2": 0.18, "RPBE": 0.17}, {"member": "Pt(111)", "note": "Its own record lists doubts.", "r²SCAN+rVV10": 0.0, "PBEsol": -0.06, "rev-vdW-DF2": -0.05, "RPBE": -0.04}, {"member": "Re(0001)", "r²SCAN+rVV10": 0.22, "PBEsol": 0.27, "rev-vdW-DF2": 0.25, "RPBE": 0.22}, {"member": "Ru(0001)", "r²SCAN+rVV10": 0.06, "PBEsol": 0.07, "rev-vdW-DF2": 0.06, "RPBE": 0.05}, {"member": "Ta(100)", "r²SCAN+rVV10": 0.7, "PBEsol": 0.68, "rev-vdW-DF2": 0.65, "RPBE": 0.6}, {"member": "Ta(110)", "r²SCAN+rVV10": 0.72, "PBEsol": 0.79, "rev-vdW-DF2": 0.74, "RPBE": 0.71}, {"member": "Ti(0001)", "note": "Its own record lists doubts.", "r²SCAN+rVV10": 0.85, "PBEsol": 0.91, "rev-vdW-DF2": 0.84, "RPBE": 0.82}, {"member": "TiN(111), with a full layer of O in the places of the next N", "r²SCAN+rVV10": -0.04, "PBEsol": 0.17, "rev-vdW-DF2": 0.13, "RPBE": -0.01}, {"member": "V(100)", "note": "Its own record lists doubts.", "r²SCAN+rVV10": 0.82, "PBEsol": 0.9, "rev-vdW-DF2": 0.84, "RPBE": 0.78}, {"member": "V(110)", "note": "Its own record lists doubts.", "r²SCAN+rVV10": 0.49, "PBEsol": 0.5, "rev-vdW-DF2": 0.48, "RPBE": 0.47}, {"member": "W(100)", "note": "Its own record lists doubts.", "r²SCAN+rVV10": 0.35, "PBEsol": 0.39, "rev-vdW-DF2": 0.35, "RPBE": 0.31}, {"member": "W(110)", "r²SCAN+rVV10": 0.46, "PBEsol": 0.56, "rev-vdW-DF2": 0.52, "RPBE": 0.47}, {"member": "Zn(0001)", "r²SCAN+rVV10": 0.25, "PBEsol": 0.22, "rev-vdW-DF2": 0.2, "RPBE": 0.19}, {"member": "Zr(0001)", "note": "Its own record lists doubts.", "r²SCAN+rVV10": 1.45, "PBEsol": 1.51, "rev-vdW-DF2": 1.41, "RPBE": 1.34}, {"member": "bare MgO(100)", "r²SCAN+rVV10": -0.2, "PBEsol": -0.08, "rev-vdW-DF2": -0.08}, {"member": "bare TaC(100)", "r²SCAN+rVV10": 0.54, "PBEsol": 0.68, "rev-vdW-DF2": 0.61, "RPBE": 0.51}, {"member": "bare TiC(100)", "r²SCAN+rVV10": 0.28, "PBEsol": 0.42, "rev-vdW-DF2": 0.39, "RPBE": 0.32}, {"member": "bare TiN(100)", "r²SCAN+rVV10": 0.21, "PBEsol": 0.39, "rev-vdW-DF2": 0.34, "RPBE": 0.24}, {"member": "bare TiN(111), ending in Ti", "note": "Its own record lists doubts.", "r²SCAN+rVV10": 0.83, "PBEsol": 0.97, "rev-vdW-DF2": 0.87, "RPBE": 0.73}, {"member": "bare WC(0001), ending in W", "r²SCAN+rVV10": 0.52, "PBEsol": 0.65, "rev-vdW-DF2": 0.55, "RPBE": 0.44}, {"member": "bare ZrN(100)", "r²SCAN+rVV10": 0.49, "PBEsol": 0.55, "rev-vdW-DF2": 0.54, "RPBE": 0.46}, {"member": "bare cubic TaN(100)", "note": "Its own record lists doubts.", "r²SCAN+rVV10": 0.56, "PBEsol": 0.78, "rev-vdW-DF2": 0.69, "RPBE": 0.56}, {"member": "bare θ-TaN(0001), ending in Ta", "note": "Its own record lists doubts.", "r²SCAN+rVV10": 0.69, "PBEsol": 0.83, "rev-vdW-DF2": 0.74, "RPBE": 0.63}, {"member": "monolayer MoS₂", "r²SCAN+rVV10": 0.86, "PBEsol": 1.16, "rev-vdW-DF2": 0.92}, {"member": "monolayer WS₂", "r²SCAN+rVV10": 0.69, "PBEsol": 1.04, "rev-vdW-DF2": 0.79}, {"member": "monolayer h-BN", "r²SCAN+rVV10": 0.19, "PBEsol": 0.05, "rev-vdW-DF2": 0.12}], "agreement": {"margin": 0.04, "PBEsol against r²SCAN+rVV10": {"on_each_member's_sign": {"agree": 43, "disagree": 0, "too_close_to_tell": 12}, "on_each_pair's_order": {"agree": 1245, "disagree": 39, "too_close_to_tell": 201}, "mean_difference": 0.0433, "mean_absolute_difference_as_percent_of_the_mean_size": 21.7, "mean_absolute_difference_in_changes_between_members_as_percent_of_their_mean_size": 29.1}, "rev-vdW-DF2 against r²SCAN+rVV10": {"on_each_member's_sign": {"agree": 44, "disagree": 0, "too_close_to_tell": 11}, "on_each_pair's_order": {"agree": 1256, "disagree": 26, "too_close_to_tell": 203}, "mean_difference": 0.0102, "mean_absolute_difference_as_percent_of_the_mean_size": 14.7, "mean_absolute_difference_in_changes_between_members_as_percent_of_their_mean_size": 21.3}, "RPBE against r²SCAN+rVV10": {"on_each_member's_sign": {"agree": 40, "disagree": 0, "too_close_to_tell": 11}, "on_each_pair's_order": {"agree": 1069, "disagree": 23, "too_close_to_tell": 183}, "mean_difference": -0.0306, "mean_absolute_difference_as_percent_of_the_mean_size": 14.3, "mean_absolute_difference_in_changes_between_members_as_percent_of_their_mean_size": 20.6}}}, {"quantity": "the first layer buried under the substrate's top one, over lying on it, in eV per atom", "methods_and_checks": ["Slab DFT in our DFT code, on pseudomorphic layers in the face's smallest cell, whose stacking r²SCAN+rVV10 chose and each method relaxed (VASP's values are single points). A negative first layer wets. This method missed our own mark against measurements. In r²SCAN+rVV10 the first layer's sign gave the observed growth in 29 of 35 pairs, and wrongly said 'wets' in 1 and 'does not wet' in 5, while guessing that metals alone are wetted gets 29. Most of the latter misses are cobalt's. Real growth needn't be in equilibrium, and no nitride or carbide was among those pairs. On twelve of their own faces, metals' layers, which should be zero, were within 0.04 eV of it (about 1% of their cohesive energies). The smallest cell can hold a layer that isn't stable. "], "members": [{"member": "Ag(100)", "r²SCAN+rVV10": -0.58, "PBEsol": -0.65, "rev-vdW-DF2": -0.62, "RPBE": -0.6}, {"member": "Ag(110)", "r²SCAN+rVV10": -0.55, "PBEsol": -0.59, "rev-vdW-DF2": -0.56, "RPBE": -0.49}, {"member": "Ag(111)", "r²SCAN+rVV10": -0.4, "PBEsol": -0.44, "rev-vdW-DF2": -0.44, "RPBE": -0.42, "r²SCAN+rVV10 in VASP": -0.39}, {"member": "Al(100)", "r²SCAN+rVV10": -1.36, "PBEsol": -1.34, "rev-vdW-DF2": -1.28, "RPBE": -1.09}, {"member": "Al(111)", "r²SCAN+rVV10": -0.97, "PBEsol": -0.99, "rev-vdW-DF2": -0.96, "RPBE": -0.79}, {"member": "Au(100)", "r²SCAN+rVV10": -0.68, "PBEsol": -0.75, "rev-vdW-DF2": -0.71, "RPBE": -0.68}, {"member": "Au(110)", "note": "Its own record lists doubts.", "r²SCAN+rVV10": -0.41, "PBEsol": -0.46, "rev-vdW-DF2": -0.43, "RPBE": -0.39}, {"member": "Au(111)", "r²SCAN+rVV10": -0.5, "PBEsol": -0.55, "rev-vdW-DF2": -0.53, "RPBE": -0.51}, {"member": "Cu(100)", "note": "Its own record lists doubts.", "r²SCAN+rVV10": -0.12, "PBEsol": -0.18, "rev-vdW-DF2": -0.21, "RPBE": -0.19}, {"member": "Cu(110)", "r²SCAN+rVV10": -0.37, "PBEsol": -0.41, "rev-vdW-DF2": -0.42, "RPBE": -0.39}, {"member": "Cu(111)", "r²SCAN+rVV10": -0.02, "PBEsol": -0.05, "rev-vdW-DF2": -0.09, "RPBE": -0.07}, {"member": "Fe(100)", "note": "Its own record lists doubts.", "r²SCAN+rVV10": 0.06, "PBEsol": 0.32, "rev-vdW-DF2": 0.28, "RPBE": 0.22}, {"member": "Fe(110)", "note": "Its own record lists doubts.", "r²SCAN+rVV10": 0.24, "PBEsol": 0.41, "rev-vdW-DF2": 0.36, "RPBE": 0.32}, {"member": "Hf(0001)", "note": "Its own record lists doubts.", "r²SCAN+rVV10": -0.08, "PBEsol": -0.13, "rev-vdW-DF2": -0.1, "RPBE": 0.03}, {"member": "Ir(100)", "r²SCAN+rVV10": 0.32, "PBEsol": 0.3, "rev-vdW-DF2": 0.28, "RPBE": 0.31}, {"member": "Ir(110)", "r²SCAN+rVV10": 0.4, "PBEsol": 0.39, "rev-vdW-DF2": 0.36, "RPBE": 0.39}, {"member": "Ir(111)", "r²SCAN+rVV10": 0.06, "PBEsol": 0.05, "rev-vdW-DF2": 0.05, "RPBE": 0.07}, {"member": "Mo(100)", "note": "Its own record lists doubts.", "r²SCAN+rVV10": 1.27, "PBEsol": 1.17, "rev-vdW-DF2": 1.16, "RPBE": 1.22}, {"member": "Mo(110)", "r²SCAN+rVV10": 0.68, "PBEsol": 0.61, "rev-vdW-DF2": 0.62, "RPBE": 0.7}, {"member": "Nb(100)", "r²SCAN+rVV10": 0.84, "PBEsol": 0.77, "rev-vdW-DF2": 0.79, "RPBE": 0.88}, {"member": "Nb(110)", "r²SCAN+rVV10": 0.17, "PBEsol": 0.17, "rev-vdW-DF2": 0.21, "RPBE": 0.3}, {"member": "Ni(100)", "note": "Its own record lists doubts.", "r²SCAN+rVV10": 0.17, "PBEsol": 0.12, "rev-vdW-DF2": 0.1, "RPBE": 0.09}, {"member": "Ni(110)", "note": "Its own record lists doubts.", "r²SCAN+rVV10": -0.05, "PBEsol": -0.06, "rev-vdW-DF2": -0.07, "RPBE": -0.05}, {"member": "Ni(111)", "note": "Its own record lists doubts.", "r²SCAN+rVV10": 0.16, "PBEsol": 0.17, "rev-vdW-DF2": 0.13, "RPBE": 0.13}, {"member": "Os(0001)", "r²SCAN+rVV10": 0.63, "PBEsol": 0.58, "rev-vdW-DF2": 0.58, "RPBE": 0.61}, {"member": "Pd(100)", "note": "Its own record lists doubts.", "r²SCAN+rVV10": -0.41, "PBEsol": -0.41, "rev-vdW-DF2": -0.4, "RPBE": -0.41}, {"member": "Pd(110)", "note": "Its own record lists doubts.", "r²SCAN+rVV10": -0.27, "PBEsol": -0.36, "rev-vdW-DF2": -0.33, "RPBE": -0.29}, {"member": "Pd(111)", "note": "Its own record lists doubts.", "r²SCAN+rVV10": -0.26, "PBEsol": -0.31, "rev-vdW-DF2": -0.3, "RPBE": -0.27}, {"member": "Pt(100)", "note": "Its own record lists doubts.", "r²SCAN+rVV10": -0.42, "PBEsol": -0.42, "rev-vdW-DF2": -0.42, "RPBE": -0.4}, {"member": "Pt(110)", "note": "Its own record lists doubts.", "r²SCAN+rVV10": -0.09, "PBEsol": -0.16, "rev-vdW-DF2": -0.17, "RPBE": -0.14}, {"member": "Pt(111)", "note": "Its own record lists doubts.", "r²SCAN+rVV10": -0.4, "PBEsol": -0.41, "rev-vdW-DF2": -0.39, "RPBE": -0.37}, {"member": "Re(0001)", "r²SCAN+rVV10": 0.6, "PBEsol": 0.56, "rev-vdW-DF2": 0.57, "RPBE": 0.62}, {"member": "Ru(0001)", "r²SCAN+rVV10": 0.45, "PBEsol": 0.44, "rev-vdW-DF2": 0.43, "RPBE": 0.44}, {"member": "Ta(100)", "r²SCAN+rVV10": 1.1, "PBEsol": 1.0, "rev-vdW-DF2": 1.0, "RPBE": 1.1}, {"member": "Ta(110)", "r²SCAN+rVV10": 0.37, "PBEsol": 0.31, "rev-vdW-DF2": 0.34, "RPBE": 0.46}, {"member": "Ti(0001)", "note": "Its own record lists doubts.", "r²SCAN+rVV10": 0.08, "PBEsol": 0.12, "rev-vdW-DF2": 0.13, "RPBE": 0.2}, {"member": "V(100)", "note": "Its own record lists doubts.", "r²SCAN+rVV10": 0.23, "PBEsol": 0.57, "rev-vdW-DF2": 0.57, "RPBE": 0.52}, {"member": "V(110)", "note": "Its own record lists doubts.", "r²SCAN+rVV10": 0.47, "PBEsol": 0.46, "rev-vdW-DF2": 0.46, "RPBE": 0.52}, {"member": "W(100)", "note": "Its own record lists doubts.", "r²SCAN+rVV10": 1.88, "PBEsol": 1.71, "rev-vdW-DF2": 1.69, "RPBE": 1.79}, {"member": "W(110)", "r²SCAN+rVV10": 0.99, "PBEsol": 0.87, "rev-vdW-DF2": 0.87, "RPBE": 0.97}, {"member": "Zn(0001)", "r²SCAN+rVV10": -0.75, "PBEsol": -0.73, "rev-vdW-DF2": -0.73, "RPBE": -0.66}, {"member": "Zr(0001)", "note": "Its own record lists doubts.", "r²SCAN+rVV10": -0.24, "PBEsol": -0.23, "rev-vdW-DF2": -0.2, "RPBE": -0.08}], "agreement": {"margin": 0.04, "PBEsol against r²SCAN+rVV10": {"on_each_member's_sign": {"agree": 41, "disagree": 0, "too_close_to_tell": 1}, "on_each_pair's_order": {"agree": 804, "disagree": 10, "too_close_to_tell": 47}, "mean_difference": -0.0183, "mean_absolute_difference_as_percent_of_the_mean_size": 12.5, "mean_absolute_difference_in_changes_between_members_as_percent_of_their_mean_size": 11.6}, "rev-vdW-DF2 against r²SCAN+rVV10": {"on_each_member's_sign": {"agree": 41, "disagree": 0, "too_close_to_tell": 1}, "on_each_pair's_order": {"agree": 804, "disagree": 9, "too_close_to_tell": 48}, "mean_difference": -0.0148, "mean_absolute_difference_as_percent_of_the_mean_size": 12.4, "mean_absolute_difference_in_changes_between_members_as_percent_of_their_mean_size": 11.9}, "RPBE against r²SCAN+rVV10": {"on_each_member's_sign": {"agree": 40, "disagree": 0, "too_close_to_tell": 2}, "on_each_pair's_order": {"agree": 804, "disagree": 11, "too_close_to_tell": 46}, "mean_difference": 0.0324, "mean_absolute_difference_as_percent_of_the_mean_size": 12.6, "mean_absolute_difference_in_changes_between_members_as_percent_of_their_mean_size": 13.1}}}]}